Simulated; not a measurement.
{"formula": "BaAgSbSe3", "space_group": "C2/c", "property": "Bader charges", "method": {"name": "r²SCAN+rVV10, with Bader's analysis of the density", "program": "our DFT code", "known_error": "In our tests on over 100 crystals, our DFT code's and VASP's mean charges of an element differed by 0.01 e in the median, and by about 0.3 e at most, in perchlorates, where our DFT code's match a calculation with all the electrons."}, "notes": ["Sites are numbered by element in the order of the structure's list, and are given only where an element's atoms differ by 0.05 e or more.", "A Bader charge is not an oxidation state: in a salt it's usually smaller, and in an alloy it also counts how the atoms share the space.", "Our own script averages the atoms' charges, and gives any maximum of the density on a bond between two like atoms of a non-metal or metalloid to those atoms.", "The values leave out spin–orbit coupling.", "The remaining notes are on the crystal's structure and ground state.", "r²SCAN+rVV10 puts Cu's and Ag's filled d levels too high, so such a compound's gap is typically 0.6 to 1.1 eV too narrow, and can close."], "structure": {"cell": {"a": 9.806, "b": 8.183, "c": 17.863, "beta": 101.87}, "sites": [["Ag", "4e", 0, 0.0575, 0.25], ["Ag", "4e", 0, 0.6952, 0.25], ["Ba", "8f", 0.1725, 0.3762, 0.1102], ["Sb", "8f", 0.1735, 0.1509, 0.5782], ["Se", "8f", 0.0216, 0.041, 0.3969], ["Se", "8f", 0.1325, 0.4382, 0.9169], ["Se", "8f", 0.2392, 0.2758, 0.716]], "relaxed_in": "r²SCAN+rVV10", "starting_structure": "a guess, made by putting other elements into another crystal's structure, and relaxing or resizing it with learned potentials"}, "values": {"mean_charges_e": {"Ag": 0.28, "Ba": 1.47, "Sb": 0.88, "Se": -0.88}, "charges_of_unlike_sites_e": {"Se1": -0.84, "Se2": -0.98, "Se3": -0.82}, "mean_basin_volumes_Å3": {"Ag": 22.6, "Ba": 27.4, "Sb": 26.6, "Se": 32.9}}, "ground_state": {"method": "r²SCAN+rVV10", "program": "our DFT code", "energy_above_hull_meV_per_atom": 6, "magnetic_order": "none"}, "run_times": {"this_property": ["Our DFT code, r²SCAN+rVV10 single point with Bader charges (24 atoms, 64 k-points): 34 s on 16 vCPUs (AMD EPYC)."]}}